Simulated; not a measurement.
{"material": "P-42₁m AgYTe₂(101) on P-3m1 Ge₂Sb₂Te₅(0001)", "family": "junctions of semiconductors and insulators", "design": {"substrate": "Ge2Sb2Te5", "film": "AgYTe2", "fit": 1}, "method": "One abrupt interface between two stoichiometric slabs in vacuum, at 0 K, with the film strained to the substrate. Indices are on the axes of each space group's standard setting. Each crystal was relaxed beforehand in r²SCAN+rVV10 in VASP. The learned potential PET-MAD ranked its faces and endings, and with D3 chose the arrangement, and but for magnetic metals and some other magnets set the film's thinning and inner displacements and each slab's far face, which DFT holds as they are. r²SCAN+rVV10 in our DFT code (PAW, 480 eV, dipole correction) relaxed up to 6 Å on each side of the interface, and the same atoms of each slab alone, for up to three pairs of endings. The values are those of the pair with the highest work of separation less the cost of its two cuts, which is the potential's less what the bare slabs gain in DFT. Band edges are those of the unstrained bulk crystals in HSE06, plus any spin–orbit shift from r²SCAN in VASP, lined up by the atoms' potentials in each slab's middle, and followed to the interface along any field there.", "check_against_measurements": {"summary": "The valence offsets were compared with published measurements on 103 pairs, whatever face was measured, and the conduction offsets on 40, many of them derived from measured gaps. They were 0.91 and 0.93 eV off (root mean square). Half of the valence offsets were within 0.38 eV, but 19 missed by over 1 eV, and the worst by 3.9 eV. Sorted afterwards, those with a face that is said to be made neutral by a partly filled plane, or with a warning of a field, did no better than predicting no change, and those with a gap of over 6 eV were about 1.2 eV off. The work and the dipole are unchecked. About a fifth of the library was added after this comparison: most of its magnets, ordered alloys and semimetals, every crystal of over 24 atoms, and those with Pr, Nd or a noble gas.", "properties": {"valence offset": {"bar": "missed, with a mean error in a change of 0.92 eV, against a bar of 0.35 and 1.76 for predicting no change", "least_change_taken_as_resolved": "0.95 eV"}, "conduction offset": {"bar": "missed, with a mean error in a change of 0.70 eV, against a bar of 0.35 and 1.42 for predicting no change", "least_change_taken_as_resolved": "0.95 eV"}}}, "warnings": ["Spin–orbit coupling may close or invert Ge₂Sb₂Te₅'s gap, which these edges don't allow for, so they may be out by a few tenths of an eV.", "Ge₂Sb₂Te₅ is a small ordered cell, which stands for a crystal whose mixed atoms are usually disordered. Its gap and band edges may differ from a random one's by a few tenths of an eV.", "Nothing tests how far the two crystals would react in time, or whether this interface could be grown. Other faces, endings or oxygen contents can give very different values."], "substrate": {"formula": "Ge2Sb2Te5", "space_group": "P-3m1", "lattice_lengths_A": [4.243, 4.243, 17.33], "face": "(0001)", "cells_in_the_ending": 1, "outer_planes_before_relaxing": "Te, Sb at 1.7 Å", "on_the_relaxed_bare_face": "each element's outermost atom lies at a depth of 0.0 Å for Te, 1.7 Å for Sb and 5.4 Å for Ge", "hse06_gap_eV": 0.33, "r2scan_rvv10_gap_without_spin_orbit_coupling_eV": 0.37, "spin_orbit_coupling_included": true, "bare_ionisation_energy_eV": 4.69, "bare_electron_affinity_eV": 4.36}, "film": {"formula": "AgYTe2", "space_group": "P-42_1m", "lattice_lengths_A": [7.124, 7.124, 4.634], "face": "(101)", "cells_in_the_ending": 1, "outer_planes_before_relaxing": "Te₂, Ag at 0.3 Å, Y at 1.1 Å, Y at 1.5 Å", "on_the_relaxed_bare_face": "each element's outermost atom lies at a depth of 0.0 Å for Te, 1.0 Å for Ag and 1.3 Å for Y", "note": "The lattice lengths are the unstrained crystal's, and the bare levels the strained film's.", "hse06_gap_eV": 1.44, "r2scan_rvv10_gap_without_spin_orbit_coupling_eV": 1.08, "spin_orbit_coupling_included": true, "bare_ionisation_energy_eV": 5.43, "bare_electron_affinity_eV": 3.99}, "fit": "1 cell of AgYTe₂(101) on 4 of Ge₂Sb₂Te₅(0001), with [010] along [1-100], in 62.4 Å² and 120 atoms; the film is strained by +3.2% and −0.1% in the plane and −1.3% along its normal", "values": {"valence_offset_eV": -0.43, "conduction_offset_eV": 0.67, "work_of_separation_J_per_m2": 0.3, "shortest_distance_across_A": 3.36, "interface_dipole_eV": 0.3, "alignment": "straddling (type I), with the lower conduction edge in Ge₂Sb₂Te₅ and the higher valence edge in Ge₂Sb₂Te₅"}, "standard_errors": {}, "definitions": {"valence_offset_eV": "The film's valence edge less the substrate's.", "conduction_offset_eV": "The film's conduction edge less the substrate's.", "work_of_separation_J_per_m2": "The energy to part the interface into two relaxed slabs, with the film still strained.", "shortest_distance_across_A": "The shortest distance between an atom of the substrate and one of the film.", "interface_dipole_eV": "How far joining raises the film's levels against the substrate's, from where a common vacuum level puts them."}, "search": ["the learned potential PET-MAD, with D3's dispersion, relaxed 32 placings, and has a work of separation of 0.29 J/m² for this one", "Ge₂Sb₂Te₅ ends, before relaxing and in one cell of its face, in Te, Sb at 1.7 Å", "AgYTe₂ ends, before relaxing and in one cell of its face, in Te₂, Ag at 0.3 Å, Y at 1.1 Å, Y at 1.5 Å"], "other_endings": [], "bonding": "shortest distance across 3.36 Å (Y–Te, the film's atom first); contacts within 1.17 times their covalent radii and 0.7 Å of both atoms' shortest: Y–Te 1.6 per nm² at 3.36 Å", "structure": {"cell_A": [[0.0, 7.35, 0.0], [-8.487, 0.0, 0.0], [0.0, 0.0, 69.12]], "symbols": "Te Sb Te Ge Te Ge Te Sb Te Te Sb Te Ge Te Ge Te Sb Te Te Sb Te Ge Te Ge Te Sb Te Te Sb Te Ge Te Ge Te Sb Te Te Sb Te Ge Te Ge Te Sb Te Te Sb Te Ge Te Ge Te Sb Te Te Sb Te Ge Te Ge Te Sb Te Te Sb Te Ge Te Ge Te Sb Te Te Te Ag Y Y Ag Te Te Te Te Ag Y Y Ag Te Te Te Te Ag Y Y Ag Te Te Te Te Ag Y Y Ag Te Te Te Te Ag Y Y Ag Te Te Te Te Ag Y Y Ag Te Te", "substrate_atoms": 72, "positions_from_the_learned_potential_A": [[-2.12, 1.23, 6.83], [-4.24, 0.0, 8.54], [-4.24, 2.45, 10.55], [-2.12, 1.22, 12.21], [-4.24, -0.0, 13.93], [-4.24, 2.45, 15.65], [-2.12, 1.22, 17.31], [-4.24, -0.0, 19.34], [-4.24, 2.45, 21.04], [-2.12, 1.22, 24.15], [-4.24, -0.0, 25.85], [-4.24, 2.45, 27.88], [-2.12, 1.22, 29.54], [-4.24, -0.0, 31.26], [-4.24, 2.45, 32.98], [-2.14, 1.18, 34.65], [-4.23, 7.27, 36.63], [-4.16, 2.58, 38.37], [-4.24, 4.9, 6.83], [-6.36, 3.68, 8.54], [-6.36, 6.13, 10.55], [-4.24, 4.9, 12.21], [-6.36, 3.67, 13.93], [-6.36, 6.12, 15.65], [-4.24, 4.9, 17.31], [-6.36, 3.67, 19.34], [-6.36, 6.12, 21.04], [-4.24, 4.9, 24.15], [-6.36, 3.67, 25.85], [-6.36, 6.12, 27.88], [-4.24, 4.9, 29.54], [-6.36, 3.67, 31.26], [-6.36, 6.12, 32.98], [-4.26, 4.95, 34.64], [-6.42, 3.69, 36.7], [-6.4, 6.08, 38.42], [-6.36, 1.23, 6.83], [-8.48, 0.0, 8.54], [-8.48, 2.45, 10.55], [-6.36, 1.22, 12.21], [0.0, 0.0, 13.93], [0.0, 2.45, 15.65], [-6.36, 1.22, 17.31], [0.0, 0.0, 19.34], [0.0, 2.45, 21.04], [-6.36, 1.22, 24.15], [0.0, 0.0, 25.85], [0.0, 2.45, 27.88], [-6.36, 1.22, 29.54], [0.0, 0.0, 31.26], [0.0, 2.45, 32.98], [-6.37, 1.21, 34.66], [-0.0, 7.35, 36.65], [-0.07, 2.51, 38.34], [-8.48, 4.9, 6.83], [-2.12, 3.68, 8.54], [-2.12, 6.13, 10.55], [0.0, 4.9, 12.21], [-2.12, 3.67, 13.93], [-2.12, 6.12, 15.65], [0.0, 4.9, 17.31], [-2.12, 3.67, 19.34], [-2.12, 6.12, 21.04], [0.0, 4.9, 24.15], [-2.12, 3.67, 25.85], [-2.12, 6.12, 27.88], [0.0, 4.9, 29.54], [-2.12, 3.67, 31.26], [-2.12, 6.12, 32.98], [-8.46, 4.92, 34.63], [-2.1, 3.69, 36.62], [-2.12, 6.03, 38.35], [-1.46, 5.33, 62.29], [-5.77, 4.46, 62.14], [-3.34, 3.45, 61.33], [-3.96, 6.55, 61.06], [-8.27, 3.31, 60.84], [-0.27, 6.62, 60.1], [-6.41, 0.87, 60.1], [-2.17, 1.48, 59.85], [-3.98, 5.17, 58.41], [-8.34, 4.52, 58.13], [-5.91, 2.96, 58.19], [-6.39, 6.69, 57.4], [-2.35, 3.02, 57.07], [-2.88, 6.69, 56.27], [-0.41, 0.83, 56.23], [-4.8, 1.53, 55.99], [-6.48, 5.2, 54.66], [-2.37, 4.51, 54.41], [-8.38, 3.02, 54.38], [-0.43, 6.69, 53.57], [-4.88, 3.02, 53.24], [-5.41, 6.69, 52.44], [-2.93, 0.83, 52.4], [-7.32, 1.53, 52.15], [-0.51, 5.2, 50.82], [-4.89, 4.51, 50.58], [-2.42, 3.02, 50.54], [-2.95, 6.69, 49.74], [-7.4, 3.02, 49.41], [-7.93, 6.69, 48.6], [-5.46, 0.83, 48.57], [-1.36, 1.53, 48.32], [-3.03, 5.2, 46.99], [-7.42, 4.51, 46.74], [-4.94, 3.02, 46.71], [-5.47, 6.69, 45.91], [-1.45, 3.06, 45.6], [-2.01, 6.66, 44.76], [-8.02, 0.79, 44.92], [-3.88, 1.56, 44.52], [-5.59, 5.07, 43.18], [-1.46, 4.51, 42.87], [-7.62, 2.93, 43.03], [-8.0, 6.78, 42.28], [-3.89, 2.92, 41.69], [-4.44, 7.09, 41.74], [-1.97, 0.77, 41.11], [-6.44, 1.54, 40.92]], "relaxed_positions_A": [[-2.12, 1.23, 6.83], [-4.24, 0.0, 8.54], [-4.24, 2.45, 10.55], [-2.12, 1.22, 12.21], [-4.24, 0.0, 13.93], [-4.24, 2.45, 15.65], [-2.12, 1.22, 17.31], [-4.24, 0.0, 19.34], [-4.24, 2.45, 21.04], [-2.12, 1.22, 24.15], [-4.24, 0.0, 25.85], [-4.24, 2.45, 27.88], [-2.12, 1.22, 29.54], [-4.24, 0.0, 31.26], [-4.24, 2.45, 32.98], [-2.14, 1.18, 34.66], [-4.22, 7.29, 36.63], [-4.16, 2.57, 38.39], [-4.24, 4.9, 6.83], [-6.36, 3.68, 8.54], [-6.36, 6.13, 10.55], [-4.24, 4.9, 12.21], [-6.36, 3.67, 13.93], [-6.36, 6.12, 15.65], [-4.24, 4.9, 17.31], [-6.36, 3.67, 19.34], [-6.36, 6.12, 21.04], [-4.24, 4.9, 24.15], [-6.36, 3.67, 25.85], [-6.36, 6.12, 27.88], [-4.24, 4.9, 29.54], [-6.36, 3.67, 31.26], [-6.36, 6.12, 32.98], [-4.26, 4.95, 34.65], [-6.41, 3.72, 36.71], [-6.41, 6.1, 38.45], [-6.36, 1.23, 6.83], [-8.48, 0.0, 8.54], [-8.48, 2.45, 10.55], [-6.36, 1.22, 12.21], [0.0, 0.0, 13.93], [0.0, 2.45, 15.65], [-6.36, 1.22, 17.31], [0.0, 0.0, 19.34], [0.0, 2.45, 21.04], [-6.36, 1.22, 24.15], [0.0, 0.0, 25.85], [0.0, 2.45, 27.88], [-6.36, 1.22, 29.54], [0.0, 0.0, 31.26], [0.0, 2.45, 32.98], [-6.36, 1.23, 34.67], [-0.0, 7.36, 36.67], [-0.07, 2.51, 38.35], [-8.48, 4.9, 6.83], [-2.12, 3.68, 8.54], [-2.12, 6.13, 10.55], [0.0, 4.9, 12.21], [-2.12, 3.67, 13.93], [-2.12, 6.12, 15.65], [0.0, 4.9, 17.31], [-2.12, 3.67, 19.34], [-2.12, 6.12, 21.04], [0.0, 4.9, 24.15], [-2.12, 3.67, 25.85], [-2.12, 6.12, 27.88], [0.0, 4.9, 29.54], [-2.12, 3.67, 31.26], [-2.12, 6.12, 32.98], [-8.46, 4.91, 34.63], [-2.11, 3.71, 36.62], [-2.12, 6.05, 38.35], [-1.47, 5.32, 62.33], [-5.78, 4.45, 62.18], [-3.35, 3.44, 61.37], [-3.97, 6.54, 61.1], [-8.28, 3.3, 60.88], [-0.28, 6.61, 60.14], [-6.42, 0.86, 60.14], [-2.18, 1.47, 59.89], [-3.99, 5.16, 58.45], [-8.35, 4.5, 58.17], [-5.92, 2.95, 58.23], [-6.4, 6.68, 57.44], [-2.36, 3.01, 57.11], [-2.9, 6.68, 56.31], [-0.42, 0.82, 56.27], [-4.81, 1.51, 56.03], [-6.49, 5.19, 54.7], [-2.38, 4.49, 54.45], [-8.39, 3.0, 54.41], [-0.44, 6.68, 53.61], [-4.89, 3.01, 53.28], [-5.42, 6.68, 52.48], [-2.94, 0.82, 52.44], [-7.33, 1.51, 52.19], [-0.52, 5.19, 50.86], [-4.9, 4.49, 50.62], [-2.43, 3.0, 50.58], [-2.96, 6.68, 49.78], [-7.41, 3.01, 49.45], [-7.94, 6.68, 48.64], [-5.47, 0.82, 48.61], [-1.37, 1.51, 48.36], [-3.04, 5.19, 47.03], [-7.43, 4.49, 46.78], [-4.95, 3.0, 46.75], [-5.48, 6.68, 45.95], [-1.46, 3.04, 45.61], [-2.02, 6.65, 44.78], [-8.02, 0.77, 44.94], [-3.9, 1.54, 44.55], [-5.55, 5.07, 43.2], [-1.45, 4.5, 42.9], [-7.61, 2.92, 43.07], [-7.97, 6.77, 42.3], [-3.88, 2.91, 41.72], [-4.45, 7.11, 41.72], [-1.94, 0.77, 41.15], [-6.46, 1.57, 40.93]], "largest_force_eV_per_A": 0.025}, "run_times": ["structure search with the learned potential PET-MAD and D3 (120 atoms): 116 s on 16 vCPUs (AMD EPYC).", "r²SCAN+rVV10 potentials and edges of a bulk crystal in our DFT code, 2 runs (8 to 9 atoms): 6 to 9 s each on 16 vCPUs (AMD EPYC).", "HSE06 band edges of a bulk crystal in our DFT code, 2 runs (8 to 9 atoms): 17 to 19 s each on 16 vCPUs (AMD EPYC).", "r²SCAN+rVV10 relaxation of a slab in our DFT code, 3 runs (48 to 120 atoms): 48 to 192 s each on 16 vCPUs (AMD EPYC, Intel Xeon).", "r²SCAN+rVV10 single point of a slab in our DFT code, 3 runs (48 to 120 atoms): 67 to 531 s each on 16 vCPUs (Intel Xeon)."]}